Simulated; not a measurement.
{"series": "Paramagnetic pairs with an interstitial Li in β-Ga₂O₃, at the charge 0", "what_changes": "its partner (a small v is a vacancy)", "about": "These values are gathered from the members' own records, and the series may have further members that aren't given here. A pair of members is compared in the methods that have both. The methods disagree on it if two put it in opposite orders, each by more than any stated margin, and it's otherwise too close to tell if one is within that margin. Signs are counted likewise. A percentage is null where the mean size is within the margin. Agreement between methods doesn't show that they're right.", "quantities": [{"quantity": "the principal hyperfine coupling of ⁶⁹Ga, for the shell and along the axis where it's largest in HSE06, in MHz", "methods_and_checks": ["These are calculated by DFT in VASP, in HSE06, a dielectric-dependent PBE0, r²SCAN and PBEsol, all at HSE06's static structure, with no spin–orbit coupling. Even in the hybrids, a small isotropic part can be off by tens of per cent or more for that reason, as each record's tests on radicals show. Each cell has one k-point. For the same spin density a coupling goes as 1/S. Against measured couplings, HSE06's median error in size was 7% for nuclei other than transition-metal guests' own, which passed our check, and 39% for those, which missed it: d³ and d⁵ ions were too small, and the d⁷ and d⁸ ions of Co, Ni and Cu too large."], "members": [{"member": "C_O, S = 1/2", "note": "on site 2 of O's 3 kinds (4 Ga at a mean 2.01 Å in the crystal); never the lowest charge", "HSE06": 370.0, "DD-PBE0": 372.0, "r²SCAN": 339.0, "PBEsol": 361.0}, {"member": "Fe_Ga, S = 2", "note": "on site 2 of Ga's 2 kinds (6 O at a mean 2.00 Å in the crystal). In PBEsol this coupling differs between the one k-point and a mesh by 12% of the larger.", "HSE06": 10.2, "DD-PBE0": 9.98, "r²SCAN": 13.0, "PBEsol": 13.6}, {"member": "Li_Ga, S = 1/2", "note": "on site 1 of Ga's 2 kinds (4 O at a mean 1.84 Å in the crystal); perhaps not the lowest state", "HSE06": -81.8, "DD-PBE0": -81.7, "r²SCAN": -82.8, "PBEsol": -68.5}], "agreement": {"margin": 1.0, "all methods": {"on_each_member's_sign": {"agree": 3, "disagree": 0}, "on_each_pair's_order": {"agree": 3, "disagree": 0}}, "DD-PBE0 against HSE06": {"on_each_member's_sign": {"agree": 3, "disagree": 0}, "on_each_pair's_order": {"agree": 3, "disagree": 0}, "mean_difference": 0.627, "mean_absolute_difference_as_percent_of_the_mean_size": 0.5, "mean_absolute_difference_in_changes_between_members_as_percent_of_their_mean_size": 0.5}, "r²SCAN against HSE06": {"on_each_member's_sign": {"agree": 3, "disagree": 0}, "on_each_pair's_order": {"agree": 3, "disagree": 0}, "mean_difference": -9.73, "mean_absolute_difference_as_percent_of_the_mean_size": 7.5, "mean_absolute_difference_in_changes_between_members_as_percent_of_their_mean_size": 7.5}, "PBEsol against HSE06": {"on_each_member's_sign": {"agree": 3, "disagree": 0}, "on_each_pair's_order": {"agree": 3, "disagree": 0}, "mean_difference": 2.57, "mean_absolute_difference_as_percent_of_the_mean_size": 5.6, "mean_absolute_difference_in_changes_between_members_as_percent_of_their_mean_size": 4.9}}}, {"quantity": "the principal hyperfine coupling of ¹⁷O, for the shell and along the axis where it's largest in HSE06, in MHz", "methods_and_checks": ["These are calculated by DFT in VASP, in HSE06, a dielectric-dependent PBE0, r²SCAN and PBEsol, all at HSE06's static structure, with no spin–orbit coupling. Even in the hybrids, a small isotropic part can be off by tens of per cent or more for that reason, as each record's tests on radicals show. Each cell has one k-point. For the same spin density a coupling goes as 1/S. Against measured couplings, HSE06's median error in size was 7% for nuclei other than transition-metal guests' own, which passed our check, and 39% for those, which missed it: d³ and d⁵ ions were too small, and the d⁷ and d⁸ ions of Co, Ni and Cu too large."], "members": [{"member": "C_O, S = 1/2", "note": "on site 2 of O's 3 kinds (4 Ga at a mean 2.01 Å in the crystal); never the lowest charge", "HSE06": -31.2, "DD-PBE0": -31.3, "r²SCAN": -33.1, "PBEsol": -30.5}, {"member": "Fe_Ga, S = 2", "note": "on site 2 of Ga's 2 kinds (6 O at a mean 2.00 Å in the crystal)", "HSE06": -15.4, "DD-PBE0": -15.3, "r²SCAN": -18.9, "PBEsol": -17.2}, {"member": "Li_Ga, S = 1/2", "note": "on site 1 of Ga's 2 kinds (4 O at a mean 1.84 Å in the crystal); perhaps not the lowest state", "HSE06": -314.0, "DD-PBE0": -318.0, "r²SCAN": -328.0, "PBEsol": -208.0}], "agreement": {"margin": 1.0, "all methods": {"on_each_member's_sign": {"agree": 3, "disagree": 0}, "on_each_pair's_order": {"agree": 3, "disagree": 0}}, "DD-PBE0 against HSE06": {"on_each_member's_sign": {"agree": 3, "disagree": 0}, "on_each_pair's_order": {"agree": 3, "disagree": 0}, "mean_difference": -1.33, "mean_absolute_difference_as_percent_of_the_mean_size": 1.2, "mean_absolute_difference_in_changes_between_members_as_percent_of_their_mean_size": 1.4}, "r²SCAN against HSE06": {"on_each_member's_sign": {"agree": 3, "disagree": 0}, "on_each_pair's_order": {"agree": 3, "disagree": 0}, "mean_difference": -6.47, "mean_absolute_difference_as_percent_of_the_mean_size": 5.4, "mean_absolute_difference_in_changes_between_members_as_percent_of_their_mean_size": 4.1}, "PBEsol against HSE06": {"on_each_member's_sign": {"agree": 3, "disagree": 0}, "on_each_pair's_order": {"agree": 3, "disagree": 0}, "mean_difference": 35.0, "mean_absolute_difference_as_percent_of_the_mean_size": 30.1, "mean_absolute_difference_in_changes_between_members_as_percent_of_their_mean_size": 36.1}}}]}